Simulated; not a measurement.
{"formula": "Y4NCl6", "space_group": "Pbam", "property": "orbital make-up of the electronic states", "method": {"name": "r²SCAN+rVV10, with Löwdin's projections of the states", "program": "our DFT code", "known_error": "In our tests on 61 crystals, our DFT code and VASP agreed within 0.05 eV on a centre and 1 point on a share nine times in ten, but another choice of orbitals often changes a share by 10 to 60% of itself, and typically moves a centre by 0.1 eV, or by 0.3 for an early metal's d and 0.7 for a metal's p."}, "notes": ["Our DFT code projects the states on free atoms' orbitals, made orthogonal by Löwdin's method, and our own script averages over energy, so counts and shares are approximate.", "A shell's centre is the mean energy of the middle 80% of its filled states, over all its element's atoms, and its marks are the means around their 10% and 90% points. Its count includes its share of the bonds, so a formally empty shell has one too.", "What a shell has below the lowest energy that is counted, as in the 2s bands of N, O and F, is left out, so its count can be short.", "Energies are from the Fermi level, and states are counted down to −12 eV. A shell may have gaps between its marks, so its centre is a mean and needn't be a level. Weight in a distant band can pull a mark far out, and the centre too.", "Densities of states are of both spins, and are converged to about 5%, except beside narrow peaks and in dips. Those at the Fermi level are averaged over about 0.1 eV, so beside a steep edge they take in its tail.", "The rest of the states lies in shells that aren't named, such as most elements' outer s, or in no orbital, as between the atoms. Most metals' empty p shells aren't projected on, so their neighbours' counts and shares take in part of that weight.", "The d shell of Y is wide enough to take in part of the neighbours' states, so its weight in the filled states and at the Fermi level can be too high.", "The remaining notes are on the crystal's structure and ground state.", "Without a U, r²SCAN+rVV10 can turn an insulating oxide or halide with moments into a metal.", "r²SCAN+rVV10 can give a metal moments that are too large, or that the real one lacks, and can choose the wrong order."], "caution": "The crystal's structure or ground state is in some doubt; see the notes after the results.", "values": {"filled_shells": {"Y 4d": {"electrons_per_atom": 1.7, "centre_eV": -3.61, "lower_mark_eV": -6.6, "upper_mark_eV": -0.2}, "N 2p": {"electrons_per_atom": 4.1, "centre_eV": -4.15, "lower_mark_eV": -4.8, "upper_mark_eV": -3.9}, "Cl 3p": {"electrons_per_atom": 5.4, "centre_eV": -5.79, "lower_mark_eV": -6.7, "upper_mark_eV": -4.8}}, "states_at_the_fermi_level_per_eV_per_atom": 0.25, "mean_states_per_eV_per_atom_in_ranges_from_the_fermi_level": {"−1.5 to 0 eV": 0.18, "−0.3 to 0 eV": 0.36, "0 to 0.3 eV": 0.26, "0 to 1.5 eV": 0.24}, "shares_at_the_fermi_level_percent": {"Y 4d": 84, "Cl 3p": 10, "N 2p": 2, "the rest": 4}, "states_at_the_fermi_level_per_eV_per_atom_of_its_element": {"Y 4d": 0.57, "N 2p": 0.047, "Cl 3p": 0.046}}, "structure": {"cell": {"a": 12.113, "b": 12.676, "c": 3.688}, "sites": [["Y", "4g", 0.1231, 0.1477, 0], ["Y", "4h", 0.1038, 0.921, 0.5], ["N", "2a", 0, 0, 0], ["Cl", "4g", 0.2375, 0.8227, 0], ["Cl", "4h", 0.0118, 0.2627, 0.5], ["Cl", "4h", 0.2347, 0.57, 0.5]], "relaxed_in": "r²SCAN+rVV10", "starting_structure": "a guess, made by putting other elements into another crystal's structure, and relaxing or resizing it with learned potentials"}, "ground_state": {"method": "r²SCAN+rVV10", "program": "our DFT code", "energy_above_hull_meV_per_atom": 42, "magnetic_order": "ferromagnetic", "kind_of_order_is_decided_in_this_method": false}, "notes_on_the_results": {"notes": ["Within 1.5 eV of the Fermi level the density of states, per eV and atom and averaged over about 0.1 eV, is highest (0.51) at +1.35 eV. Unaveraged, it is under 0.002, as in a gap or a very light band, from about −3.82 to −1.07 eV.", "The remaining notes are on the crystal's structure and ground state.", "The magnetic order is undecided, since the lowest states are too close to rank with confidence."]}, "run_times": {"this_property": ["Our DFT code, r²SCAN+rVV10 single point with density of states, 2 runs (22 atoms, 648-point k-mesh for the density of states, spin-polarised): 4.5 min (90 k-points) and 7.4 min (375 k-points) on 16 vCPUs (Intel Xeon)."]}}